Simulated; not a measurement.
{"formula": "BaRuPoO6", "space_group": "P312", "property": "orbital make-up of the electronic states", "method": {"name": "r²SCAN, with Löwdin's projections of the states", "program": "our DFT code", "known_error": "In our tests on 61 crystals, our DFT code and VASP agreed within 0.05 eV on a centre and 1 point on a share nine times in ten, but another choice of orbitals often changes a share by 10 to 60% of itself, and typically moves a centre by 0.1 eV, or by 0.3 for an early metal's d and 0.7 for a metal's p."}, "notes": ["Our DFT code projects the states on free atoms' orbitals, made orthogonal by Löwdin's method, and our own script averages over energy, so counts and shares are approximate.", "A shell's centre is the mean energy of the middle 80% of its filled states, over all its element's atoms, and its marks are the means around their 10% and 90% points. Its count includes its share of the bonds, so a formally empty shell has one too.", "What a shell has below the lowest energy that is counted, as in the 2s bands of N, O and F, is left out, so its count can be short.", "Energies are from the valence-band top, and states are counted down to −12 eV, or −17 for Ba 5p. A shell may have gaps between its marks, so its centre is a mean and needn't be a level. Weight in a distant band can pull a mark far out, and the centre too.", "The shares of the highest filled and the lowest empty state are means over any states that are degenerate with them. Those within 0.3 eV can differ, since a flatter band nearby can outweigh that state.", "The rest of the states lies in shells that aren't named, such as most elements' outer s, or in no orbital, as between the atoms. Most metals' empty p shells aren't projected on, so their neighbours' counts and shares take in part of that weight.", "The empty d shell of Ba is projected on for the shares, and not for the counts.", "The d shell of Ba is wide enough to take in part of the neighbours' states, so its weight in the filled states can be too high.", "These states are calculated without spin–orbit coupling, which would split Ba 5p and Po 6p.", "The remaining notes are on the crystal's structure and ground state.", "Nearly all the compounds of Po from which the hull is built are copies of like elements' compounds, so a missing competing phase is likelier than usual.", "The magnetic orders were compared without spin–orbit coupling, which is strong on Ru, and can change which is lowest.", "r²SCAN can choose the wrong magnetic order, or give one to a crystal that really has none."], "caution": "The crystal's structure or ground state is in some doubt; see the notes after the results.", "values": {"filled_shells": {"Ba 5p": {"electrons_per_atom": 5.9, "centre_eV": -11.09, "lower_mark_eV": -11.3, "upper_mark_eV": -10.1}, "Ru 4d": {"electrons_per_atom": 5.5, "centre_eV": -4.2, "lower_mark_eV": -6.3, "upper_mark_eV": -0.5}, "Po 6p": {"electrons_per_atom": 1.5, "centre_eV": -5.27, "lower_mark_eV": -6.4, "upper_mark_eV": -2.7}, "O 2p": {"electrons_per_atom": 4.9, "centre_eV": -3.09, "lower_mark_eV": -5.9, "upper_mark_eV": -1.2}}, "shares_within_0.3_eV_of_the_valence_band_top_percent": {"O 2p": 66, "Ru 4d": 19, "Ba 5d": 1, "Po 6p": 1, "the rest": 14}, "shares_within_0.3_eV_of_the_conduction_band_bottom_percent": {"Ru 4d": 45, "O 2p": 42, "Ba 5d": 2, "Po 6p": 2, "the rest": 9}, "shares_of_the_highest_filled_state_percent": {"O 2p": 71, "Ru 4d": 12, "Ba 5d": 1, "the rest": 16}, "shares_of_the_lowest_empty_state_percent": {"Ru 4d": 64, "O 2p": 26, "Po 6p": 4, "Ba 5d": 3, "the rest": 3}}, "structure": {"cell": {"a": 5.456, "c": 5.726}, "sites": [["Ba", "1a", 0, 0, 0], ["Ru", "1d", "1/3", "2/3", 0.5], ["Po", "1f", "2/3", "1/3", 0.5], ["O", "6l", 0.0267, 0.3883, 0.6942]], "relaxed_in": "r²SCAN", "starting_structure": "a guess, made by putting other elements into another crystal's structure, with its cell estimated from like compounds, by learned potentials and a fit to DFT's volumes"}, "ground_state": {"method": "r²SCAN", "program": "our DFT code", "energy_above_hull_meV_per_atom": 18, "magnetic_order": "antiferromagnetic"}, "notes_on_the_results": {"notes": ["The highest energy at which Ba 5p holds most of the states is −10.79 eV, and the next band begins 4.05 eV above that.", "The remaining notes are on the crystal's structure and ground state.", "Without a U, the gap in r²SCAN of a compound with moments on an open d shell can be several times too narrow."]}, "run_times": {"this_property": ["Our DFT code, r²SCAN single point with density of states, 2 runs (18 atoms, 108 k-points, 720-point k-mesh for the density of states, spin-polarised): 58 to 75 s each on 16 vCPUs.", "Of these, the runs added for the analysis of the shells (methods run: r²SCAN) used 20 vCPU-minutes.", "Of these, the runs added for the analysis of the band edges (methods run: r²SCAN) used 15 vCPU-minutes.", "A calculation may also rest on runs that weren't added for it."]}}